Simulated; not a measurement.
{"subject": "Segregation of Ta to the Σ5 (210)[001] symmetric tilt boundary of Cu (fcc)", "series": ["Guests at the Σ5 (210)[001] symmetric tilt boundary of Cu (fcc), in which the guest changes", "Ta at the grain boundaries of Cu (fcc), in which the boundary changes", "Ta at the Σ5 (210)[001] symmetric tilt boundary of fcc metals, in which the host changes"], "method": "Plane-wave PAW r²SCAN, at a cutoff of 450 eV, with no spin–orbit coupling, zero-point energy or entropy. The periodic cell has 180 sites and one guest for every 0.86 nm² of the boundary, 8.8 Å from its images. Its size is fixed, and its second boundary, whose atoms are held, is 12.3 Å away. The learned potential PET-MAD proposed forms at the boundary from 20 starts. r²SCAN relaxed 6 of those forms, mostly the likeliest to be lowest. The perfect crystal, in a cell of 108 sites, was searched likewise. The starts had the guest both on sites and in holes, and an atom that it replaces goes to the perfect crystal. A guest beside a vacancy wasn't tried, and a large one may lie lower there. Relaxations ran to 0.015 eV/Å, looser than the program's default, on 4 k-points with a Gaussian smearing of 0.25 eV. Each energy is a single point on 27 k-points, at a smearing of 0.15 eV, with a search for lower electronic states, extrapolated to no smearing. In those the program solves a few k-points and interpolates to the rest, which isn't its default, and the search's trials take a coarser mesh. The other cells' meshes are about as dense. The other methods are such single points on r²SCAN's lowest structures, scaled to their own volume of Cu: PBEsol (360 eV, lengths × 0.9964) and RPBE (360 eV, lengths × 1.0269). Neighbours are an element's atoms up to 1.25 times as far as its nearest. A segregation energy is a form's energy less that of the guest's lowest form in the perfect crystal, so a negative one means that the boundary binds it. Whether the guest would dissolve or precipitate isn't tested.", "known_errors": "In our tests on 14 cases in metals, twice the area moved the lowest segregation energy by 0.04 eV on average (6% of the mean size, and at most 0.20 eV), and the change in the work of separation by 0.05 eV on average (5% of the mean size, and at most 0.39 eV). Harder searches on other potentials found a form over 0.05 eV lower, in the bulk or at the boundary, in none of 40 random cases, and on the faces in 1 of 40.", "lab_check": "This sort missed its lab check, of segregation energies in metals. Differences between guests' enthalpies in one metal were off by 0.43 eV, or 139% of their measured size. The median of three of our higher-energy boundaries stood for a polycrystal. Ours is the lowest site's energy at 0 K, while a measurement is made hot, and averages over many sites.", "clean_boundary": {"method": "r²SCAN", "crystal": "fcc", "sigma": 5, "disorientation_deg": 36.87, "energy_J_m2": 0.999, "excess_volume_A": 0.35, "work_of_separation_J_m2": 2.86, "roomiest_hole_radius_A": 2.02, "roomiest_hole_radius_in_the_bulk_A": 1.79, "repeat_in_coincidence_cells": 1, "found_by": "A search of 1,082 trials on interatomic potentials, ranked by the learned PET-MAD, varied the grains' slide, the boundary's number of atoms and its repeat, at the crystal's composition. r²SCAN relaxed the lowest candidates, and this is the lowest of those that ended soundly, or the simplest that ties with it."}, "in_the_perfect_crystal": [{"form": "in place of Cu", "r²SCAN": {"site_without_the_guest": {"neighbours": "12 Cu at a mean 2.53 Å", "Voronoi_volume_A3": 11.4}, "guest_to_neighbours_A": {"Cu": [2.59, 2.59, 2.59, 2.59, 2.59, 2.59, 2.59, 2.59, 2.59, 2.59, 2.59, 2.59]}, "guest_Voronoi_volume_A3": 12.3, "largest_move_of_the_host_A": 0.06, "guest_Bader_charge_e": 1.18, "guest_Hirshfeld_moment_muB": 0.0}, "PBEsol": {"guest_Hirshfeld_moment_muB": 0.0}, "RPBE": {"guest_Hirshfeld_moment_muB": 0.0}}], "at_the_boundary": [{"form": "in place of Cu, on the plane (the roomiest site)", "such_places_per_nm2": 7.0, "r²SCAN": {"site_without_the_guest": {"neighbours": "12 Cu at a mean 2.63 Å", "Voronoi_volume_A3": 13.3}, "guest_to_neighbours_A": {"Cu": [2.64, 2.65, 2.66, 2.66, 2.69, 2.69, 2.69, 2.69, 2.7, 2.7, 2.72, 2.72]}, "guest_Voronoi_volume_A3": 14.1, "largest_move_of_the_host_A": 0.11, "guest_Bader_charge_e": 1.24, "guest_Hirshfeld_moment_muB": 0.0, "segregation_energy_eV": -0.55}, "PBEsol": {"guest_Hirshfeld_moment_muB": 0.0}, "RPBE": {"guest_Hirshfeld_moment_muB": 0.0}}, {"form": "in place of Cu, 1.7 Å from the plane", "such_places_per_nm2": 13.99, "r²SCAN": {"site_without_the_guest": {"neighbours": "11 Cu at a mean 2.55 Å", "Voronoi_volume_A3": 12.5}, "guest_off_that_site_A": 0.5, "guest_to_neighbours_A": {"Cu": [2.54, 2.54, 2.61, 2.64, 2.65, 2.68, 2.76, 2.76, 2.83, 2.85, 2.95, 2.98, 3.06, 3.08, 3.1]}, "guest_Voronoi_volume_A3": 14.1, "largest_move_of_the_host_A": 0.38, "guest_Bader_charge_e": 1.26, "guest_Hirshfeld_moment_muB": 0.0, "segregation_energy_eV": -0.55}}, {"form": "in place of Cu, 2.6 Å from the plane", "such_places_per_nm2": 13.99, "r²SCAN": {"site_without_the_guest": {"neighbours": "12 Cu at a mean 2.53 Å", "Voronoi_volume_A3": 11.5}, "guest_to_neighbours_A": {"Cu": [2.54, 2.55, 2.58, 2.59, 2.6, 2.61, 2.62, 2.62, 2.63, 2.64, 2.65, 2.65]}, "guest_Voronoi_volume_A3": 12.5, "largest_move_of_the_host_A": 0.15, "guest_Bader_charge_e": 1.18, "guest_Hirshfeld_moment_muB": 0.0, "segregation_energy_eV": -0.24}}, {"form": "on a site of Cu, whose atom it has pushed into a hole, on the plane", "such_places_per_nm2": 7.0, "r²SCAN": {"site_without_the_guest": {"neighbours": "12 Cu at a mean 2.63 Å", "Voronoi_volume_A3": 13.3}, "guest_to_neighbours_A": {"Cu": [2.59, 2.66, 2.67, 2.67, 2.67, 2.68, 2.68, 2.72, 2.73, 2.74, 2.74, 2.74, 2.74]}, "guest_Voronoi_volume_A3": 13.7, "largest_move_of_the_host_but_for_the_pushed_atom_A": 0.46, "guest_Bader_charge_e": 1.24, "guest_Hirshfeld_moment_muB": 0.0, "segregation_energy_eV": -0.23}}, {"form": "in place of Cu, 3.4 Å from the plane (the tightest site)", "such_places_per_nm2": 13.99, "r²SCAN": {"site_without_the_guest": {"neighbours": "12 Cu at a mean 2.53 Å", "Voronoi_volume_A3": 11.4}, "guest_to_neighbours_A": {"Cu": [2.5, 2.57, 2.57, 2.58, 2.59, 2.59, 2.59, 2.59, 2.61, 2.62, 2.65, 2.65]}, "guest_Voronoi_volume_A3": 12.3, "largest_move_of_the_host_A": 0.15, "guest_Bader_charge_e": 1.18, "guest_Hirshfeld_moment_muB": 0.0, "segregation_energy_eV": -0.03}}, {"form": "in place of Cu, 1.1 Å from the plane", "such_places_per_nm2": 13.99, "r²SCAN": {"site_without_the_guest": {"neighbours": "10 Cu at a mean 2.49 Å", "Voronoi_volume_A3": 11.8}, "guest_off_that_site_A": 0.35, "guest_to_neighbours_A": {"Cu": [2.38, 2.54, 2.54, 2.6, 2.62, 2.62, 2.63, 2.66, 2.73, 2.74]}, "guest_Voronoi_volume_A3": 13.4, "largest_move_of_the_host_A": 0.52, "guest_Bader_charge_e": 1.17, "guest_Hirshfeld_moment_muB": 0.0, "segregation_energy_eV": 0.07}}], "lowest_form": {"segregation_energy_eV": {"r²SCAN": -0.55, "PBEsol": -0.57, "RPBE": -0.39}, "agreement": "The methods agree on the sign. In r²SCAN, PBEsol and RPBE the boundary binds the guest. They span 0.18 eV, or 32% of the largest."}, "cohesion": {"method": "The cell is parted at the weakest cut that was found for the clean boundary (others may be as weak) by 13 Å of vacuum, with a dipole correction, and relaxed. The change in the work of separation is the guest's energy on the faces less that in its lowest form at the boundary (Rice and Wang's measure), so a positive one strengthens it and a negative one embrittles it. This is ideal brittle parting, with no plasticity, and it matters only as far as the guest gathers there. r²SCAN relaxed 4 of the potential's forms on the faces.", "lab_check": "This sort passed its lab check, of the sign of a guest's effect on cohesion in metals. Most of those measurements are loose, and the size of the change is unchecked.", "with_the_guest_in_its_lowest_form_on_or_just_under_either_face": {"form": "in place of Cu, 2.2 Å beneath the outermost plane of a face", "r²SCAN": {"site_without_the_guest": {"neighbours": "12 Cu at a mean 2.52 Å", "Voronoi_volume_A3": 11.3}, "guest_to_neighbours_A": {"Cu": [2.47, 2.58, 2.58, 2.59, 2.6, 2.6, 2.6, 2.6, 2.61, 2.61, 2.62, 2.64]}, "guest_Voronoi_volume_A3": 12.3, "largest_move_of_the_host_A": 0.19, "guest_Bader_charge_e": 1.19, "guest_Hirshfeld_moment_muB": 0.0, "change_in_work_function_eV": -0.05, "segregation_energy_eV": -0.45}, "PBEsol": {"guest_Hirshfeld_moment_muB": 0.0}, "RPBE": {"guest_Hirshfeld_moment_muB": 0.0}, "change_in_work_of_separation_eV_per_guest": {"r²SCAN": 0.11, "PBEsol": 0.14, "RPBE": -0.01}, "at_this_coverage": {"r²SCAN": {"J_m2": 0.02, "percent_of_the_clean_work": 0.7}}, "agreement": "In r²SCAN and PBEsol it raises the work of separation of the boundary. In RPBE the value is within 0.05 eV of zero. They span 0.15 eV, or 107% of the largest."}, "with_the_guest_left_where_that_cut_finds_it": {"form": "in place of Cu, in the outermost plane of a face", "r²SCAN": {"site_without_the_guest": {"neighbours": "6 Cu at a mean 2.46 Å"}, "guest_to_neighbours_A": {"Cu": [2.51, 2.52, 2.53, 2.55, 2.55, 2.6]}, "largest_move_of_the_host_A": 0.1, "guest_Bader_charge_e": 0.9, "guest_Hirshfeld_moment_muB": 0.93, "change_in_work_function_eV": -0.18, "segregation_energy_eV": 1.1}, "PBEsol": {"guest_Hirshfeld_moment_muB": 0.0}, "RPBE": {"guest_Hirshfeld_moment_muB": 0.71}, "change_in_work_of_separation_eV_per_guest": {"r²SCAN": 1.65, "PBEsol": 1.7, "RPBE": 1.73}, "at_this_coverage": {"r²SCAN": {"J_m2": 0.31, "percent_of_the_clean_work": 10.8}}, "agreement": "The methods agree on the sign. In r²SCAN, PBEsol and RPBE it raises the work of this parting, which isn't the easiest. They span 0.08 eV, or 5% of the largest."}}, "structure": {"about": "The lowest form at the boundary, relaxed in r²SCAN, in Å, from the guest outwards. The boundary is normal to z.", "cell": [[10.727, 0.0, 0.0], [3.576, 7.995, 0.0], [0.0, 0.0, 24.686]], "atoms": "Ta 0.00 0.00 0.00; Cu -1.84 1.51 -1.15; Cu -1.84 1.51 1.15; Cu 1.85 1.52 1.15; Cu 1.85 1.52 -1.15; Cu 1.82 -0.90 1.76; Cu 1.83 -0.90 -1.76; Cu -1.82 -0.91 1.76; Cu -1.82 -0.91 -1.76; Cu 0.01 0.68 -2.61; Cu 0.00 0.68 2.61; Cu 0.01 -2.47 1.14; Cu 0.01 -2.47 -1.14; Cu 0.01 3.06 -1.62; Cu 0.00 3.07 1.62; Cu -3.55 -0.07 0.00; Cu 3.56 -0.06 0.00; Cu 0.00 -1.69 -3.43; Cu 0.00 -1.69 3.43; Cu 1.84 3.94 0.00; Cu -1.82 3.96 0.00; Cu -3.59 0.66 -2.60; Cu -3.60 0.66 2.60; Cu -1.79 2.30 -3.42; Cu -1.79 2.30 3.42; Cu 3.61 0.66 2.60; Cu 3.61 0.65 -2.60; Cu 1.80 2.30 -3.42; Cu 1.80 2.30 3.42; Cu 3.57 -2.49 1.14; Cu 3.57 -2.49 -1.14; Cu -3.57 -2.51 1.13; Cu -3.56 -2.51 -1.14; Cu -1.80 -0.11 4.19; Cu -1.79 -0.11 -4.19; Cu 1.80 -0.11 4.19; Cu 1.80 -0.11 -4.20; Cu 1.79 -3.31 2.59; Cu 1.80 -3.31 -2.59; Cu -1.79 -3.35 2.57; Cu -1.79 -3.36 -2.57; Cu -3.60 3.11 -1.70; Cu -3.60 3.11 1.70; Cu 3.61 3.11 1.72; Cu 3.62 3.11 -1.72; Cu 0.00 1.49 5.00; Cu 0.01 1.49 -5.00; Cu -3.59 -1.72 3.42; Cu -3.59 -1.72 -3.42; Cu 3.61 -1.71 3.43; Cu 3.61 -1.71 -3.43; Cu 0.00 3.87 -4.16; Cu 0.00 3.87 4.16; Cu -5.35 -0.91 -1.67; Cu -5.35 -0.91 1.67; Cu 5.37 1.50 1.13; Cu 5.37 1.50 -1.13; Cu -1.79 -2.52 4.97; Cu -1.78 -2.52 -4.97; Cu 1.79 -2.51 4.98; Cu 1.80 -2.51 -4.98; Cu 0.00 -0.91 5.80; Cu 0.01 -0.91 -5.80; Cu -3.58 1.49 -4.99; Cu -3.58 1.49 4.99; Cu 3.59 1.49 4.99; Cu 3.59 1.48 -4.99; Cu 5.36 3.95 0.00; Cu -3.57 3.88 -4.17; Cu -3.57 3.88 4.17; Cu 3.58 3.88 4.17; Cu 3.58 3.88 -4.17; Cu 5.37 2.30 3.41; Cu 5.37 2.30 -3.42; Cu -5.35 -0.12 4.18; Cu -5.35 -0.12 -4.19; Cu -1.78 3.08 -5.80; Cu 1.79 3.08 -5.79; Cu -1.78 3.08 5.80; Cu 1.79 3.09 5.79; Cu -5.36 -3.35 2.56; Cu -5.36 -3.35 -2.56; Cu -1.79 0.69 6.58; Cu -1.79 0.69 -6.58; Cu 1.80 0.69 6.58; Cu 1.80 0.69 -6.58; Cu -3.57 -0.92 -5.80; Cu -3.57 -0.92 5.80; Cu 3.59 -0.91 5.80; Cu 3.59 -0.91 -5.80; Cu 0.00 -3.31 6.57; Cu 0.00 -3.31 -6.57; Cu 0.01 2.29 -7.39; Cu 0.01 2.29 7.39; Cu -5.35 -2.53 -4.99; Cu -5.36 -2.53 4.99; Cu -1.78 -1.71 7.38; Cu -1.78 -1.71 -7.38; Cu 1.80 -1.71 7.38; Cu 1.80 -1.71 -7.38; Cu -3.56 -3.32 -6.57; Cu -3.56 -3.32 6.57; Cu 3.58 -3.31 6.57; Cu 3.58 -3.31 -6.57; Cu 0.01 -0.11 8.19; Cu 0.01 -0.11 -8.19; Cu 5.37 3.09 -5.80; Cu 5.37 3.09 5.80; Cu 5.37 0.69 6.58; Cu -3.57 2.29 -7.39; Cu 5.37 0.69 -6.58; Cu -3.57 2.29 7.39; Cu 3.58 2.30 7.38; Cu 3.58 2.30 -7.39; Cu -3.57 -0.11 -8.19; Cu -3.57 -0.11 8.20; Cu 3.58 -0.10 8.19; Cu 3.58 -0.11 -8.19; Cu -1.78 1.48 -8.95; Cu -1.78 1.48 8.95; Cu 1.80 1.48 8.95; Cu 1.80 1.48 -8.95; Cu -1.78 3.89 -8.19; Cu -1.78 3.89 8.19; Cu 1.80 3.89 -8.19; Cu 1.80 3.89 8.19; Cu -5.35 -1.71 -7.38; Cu -5.36 -1.71 7.38; Cu 0.01 -2.52 8.94; Cu 0.01 -2.52 -8.94; Cu -3.57 -2.52 -8.94; Cu -3.57 -2.52 8.94; Cu 3.58 -2.52 8.94; Cu 3.58 -2.52 -8.94; Cu -1.78 -0.88 9.79; Cu -1.78 -0.88 -9.79; Cu 1.80 -0.88 -9.78; Cu 1.79 -0.88 9.79; Cu 0.01 3.12 9.79; Cu 0.01 3.12 -9.79; Cu 5.37 1.48 8.95; Cu 5.37 1.48 -8.95; Cu 5.37 3.89 8.20; Cu 5.37 3.89 -8.20; Cu 0.01 0.69 10.67; Cu 0.01 0.69 -10.67; Cu -3.57 3.12 -9.79; Cu -3.57 3.12 9.79; Cu 3.58 3.12 9.79; Cu 3.58 3.12 -9.79; Cu -5.36 -0.88 -9.79; Cu -5.36 -0.88 9.79; Cu -3.57 0.69 10.67; Cu -3.57 0.69 -10.67; Cu 3.58 0.69 10.67; Cu 3.58 0.69 -10.67; Cu -1.78 -3.31 10.67; Cu -1.78 -3.31 -10.67; Cu 1.80 -3.31 10.67; Cu 1.80 -3.31 -10.67; Cu 0.01 -1.73 -11.21; Cu 0.01 -1.73 11.21; Cu -1.78 2.27 -11.21; Cu -1.78 2.27 11.21; Cu 1.80 2.27 -11.21; Cu 1.80 2.27 11.21; Cu -3.57 -1.73 -11.21; Cu -3.57 -1.73 11.21; Cu 3.58 -1.73 -11.21; Cu 3.58 -1.73 11.21; Cu -5.36 -3.31 10.67; Cu -5.36 -3.31 -10.67; Cu -1.78 -0.18 -12.34; Cu 1.80 -0.18 -12.34; Cu 5.37 2.27 -11.21; Cu 5.37 2.27 11.21; Cu 0.01 3.82 -12.34; Cu -3.57 3.82 -12.34; Cu 3.58 3.82 -12.34; Cu -5.36 -0.18 -12.34"}, "run_times": ["relaxations with the learned potential PET-MAD, which propose the guest's sites, 3 runs (108 to 180 atoms): 130 to 438 s each on 16 vCPUs (AMD EPYC).", "r²SCAN relaxation, 5 runs (108 to 180 atoms): 95 to 391 s each on 8 vCPUs (AMD EPYC).", "r²SCAN single point, with a search for lower electronic states, in the DFT code, 2 runs (108 atoms): 354 to 634 s each on 16 vCPUs (AMD EPYC).", "PBEsol stresses of the perfect crystal, for its lattice, in the DFT code (1 atoms): 4 s on 16 vCPUs (AMD EPYC).", "PBEsol single point, with a search for lower electronic states, in the DFT code, 2 runs (108 atoms): 319 to 618 s each on 8 vCPUs (AMD EPYC).", "RPBE stresses of the perfect crystal, for its lattice, in the DFT code (1 atoms): 5 s on 16 vCPUs (AMD EPYC).", "RPBE single point, with a search for lower electronic states, in the DFT code, 2 runs (108 atoms): 466 to 627 s each on 8 vCPUs (AMD EPYC).", "r²SCAN relaxation, 6 runs (180 to 181 atoms): 421 to 522 s each on 16 vCPUs (AMD EPYC).", "r²SCAN relaxation, 2 runs (180 atoms): 23 to 24 s each on one H100.", "r²SCAN relaxation, 7 runs (180 atoms): 11 to 28 s each on one H200.", "r²SCAN single point, with a search for lower electronic states, in the DFT code, 7 runs (180 to 181 atoms): 36 to 73 s each on one H200.", "r²SCAN single point, with a search for lower electronic states, in the DFT code, 3 runs (180 atoms): 45 to 94 s each on one H100.", "PBEsol single point, with a search for lower electronic states, in the DFT code, 4 runs (180 atoms): 28 to 47 s each on one H200.", "RPBE single point, with a search for lower electronic states, in the DFT code, 3 runs (180 atoms): 34 to 53 s each on one H200.", "RPBE single point, with a search for lower electronic states, in the DFT code (180 atoms): 31 s on one H100.", "PBEsol single point, with a search for lower electronic states, in the DFT code (180 atoms): 823 s on 16 vCPUs (AMD EPYC).", "RPBE single point, with a search for lower electronic states, in the DFT code (180 atoms): 585 s on 16 vCPUs (AMD EPYC)."]}